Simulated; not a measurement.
{"film": "amorphous In–Ga–Zn oxide (In:Ga:Zn = 1:2:1)", "defect": "an oxygen vacancy", "series": "Oxygen vacancies in amorphous In–Ga–Zn oxide (In:Ga:Zn = 1:2:1), from site to site", "method": "Plane-wave PAW DFT in our DFT code, at the one k-point (¼, ¼, ¼) and at the film's own fixed lattice. r²SCAN found the structures, with the middle of a smooth cutoff at 330 eV in the searches and then at 540 eV. HSE06, DD-PBE0 and HISS are single points at those structures, at 510 eV. DD-PBE0 has 1/ε∞ = 0.287 of exact exchange, by the film's calculated ε∞, and HISS is a double range-separated hybrid. An even number of electrons was relaxed without spin, and then tested for a lower magnetic state in r²SCAN, but in the hybrids only at saddles with a narrow gap. \"HSE06, relaxed\" is no single point, but has each structure converged again in HSE06. At each charge DFT relaxed starting structures about the site, and for a full shell that stayed there a learned potential proposed more. The lowest form at the site was taken, which needn't be the lowest in the cell. Where hops were searched, it then settled, step by step, into any lower minimum that it reaches with its electrons kept, either over less than 0.2 eV or, if that minimum is no hop away, by a way no higher than its lowest hop. Values are for the settled form unless they say otherwise. A vacancy lies at that O site of the perfect film which is left over when all O are matched to those by the least movement, so it can move while trapped electrons stay on some of the same metals. An ionised one often settles at another site, and its main level then includes that move. Annealing, which wasn't done, would let an ionised one find lower sites and the glass close up further about it, and so raise its levels. A hop moves an O or H by over 1.5 Å to another site, or changes what an H is bonded to. It keeps any trapped electrons at every minimum and saddle on its way, and in r²SCAN has a barrier back of at least 0.15 eV. Its barrier is r²SCAN's highest saddle over the start, with no zero-point energy or correction for images. Where it has several, those within 0.1 eV of that one were tested too, and some lower ones, as where its prefactor is large. Its rate adds the waiting time over any of them that lengthens the wait by a quarter or more in some method. An untested one may still be the slowest. A rate is along that one way, and counts no time in any minimum but the start. A hop's end may fall further. A single hop may be undone, so these aren't the activation energies of diffusion. Climbing-image nudged elastic bands (NEBs) ran towards the likeliest neighbouring minima. A saddle was sought at each hump, and any that converged was relaxed down both sides, until saddles, or NEBs with no hump, joined the two ends, or a few rounds had run. The lowest hops found are given, with each sort of end in turn. Rates are from harmonic transition-state theory with quantum modes and no thermal expansion, times Skodje and Truhlar's tunnelling factor for a parabolic barrier. A prefactor is one saddle's rate divided by exp(−barrier/kT), so it includes the zero-point energy, which the barrier leaves out. Every method's rate has r²SCAN's prefactor, in which any other mode within 15 cm⁻¹ of zero counts as 15. The modes are the whole cell's, at the lower cutoff. Structures and charges are r²SCAN's. In, Ga and Zn count as bonded to O within 2.65, 2.35 and 2.5 Å, and to H within 2.45, 2.2 and 2.25. A bond to O is broken or made if it passes that by 0.15 Å on both sides. Coordinates are in Å from the O, the vacant site, the H or the middle of two H.", "film's_making": "The film is modelled by 8 cubic, periodic and stoichiometric cells of 171 atoms, with no surface and no hydrogen of their own. A learned potential cooled each from a melt, at 10 K/ps from 1,900 to 700 K, at no pressure. r²SCAN relaxed the cells to zero pressure, though a cube keeps a shear stress of about 1 GPa, and aged them: it put a vacancy (neutral, and +2) or a proton at each O, or a hydride beside each metal atom, relaxed, undid that and relaxed again, and kept any form that was over 0.04 eV lower with no O–O or metal–metal bond. A wider search can still find lower ones. A sputtered or ALD film isn't made so, and its structure may differ.", "known_errors": "At 34 sites r²SCAN's search was repeated with twice the effort and another seed. Of their 50 lowest barriers, 37 stayed within 0.05 eV. The rest moved by a median of 24%, and three several-fold, mostly as the defect began in another form. At the full cutoff and with opposite finite differences, 12 hops' r²SCAN prefactors moved by 0.08 of a decade (root mean square; 20%), but the harmonic approximation itself wasn't tested. Converged again in cells eight times as large, in r²SCAN at the lower cutoff, 61 barriers moved by 0.10 eV (root mean square; 12% of their mean), and most where the defect rearranges the film widely. Nine more had saddles whose filled level lay over r²SCAN's conduction edge or within 0.3 eV of it, and at least four of those ionised. Even with their electrons kept at the defect, the nine fell by 25% on average (17% in HSE06 at those structures), and two by over 75%. At the same structures, 31 r²SCAN barriers differed in VASP by 0.05 eV (root mean square; 6%). Against the RPA at the same structures, 36 barriers of defects with H were on average 12% lower in r²SCAN, and 7 to 8% in HSE06 and DD-PBE0, while HISS's scattered by 12%. For 24 of bare vacancies, the root mean square difference was 5% in HSE06 and DD-PBE0, 10% in r²SCAN and 14% in HISS. ", "lab_check": "We found no measured barrier or rate that is known to be this defect's, so these values are unchecked. Models of films' anneals and transistors' drift that were built on like calculations have missed their tests against measurements.", "cell": {"atoms": "In18 Ga36 Zn18 O99", "side_Å": 12.97, "film's_density_g/cm³": 5.66}, "site": "cell 4, site 84 (Ga3), an O that was chosen at random, apart from its cell's others", "charges": [{"charge": "+2", "start": {"vacant_O_site_in_the_perfect_film": {"its_metals_(and_how_many_O_each_has)": "Ga at 1.85 Å (4 O), Ga at 1.87 Å (4 O), Ga at 1.90 Å (4 O)", "Bader_charge_e": -1.33, "electron's_potential_energy_over_the_mean_at_O_eV": -0.4}}, "search": "12 relaxations at neighbouring places, 34 NEBs and 32 saddles", "hops": [{"hop": "the vacancy moves", "saddles_on_the_way": 1, "film's_change": {"furthest_move": "O by 2.27 Å", "move_over_0.5_Å": "5 O and 3 Ga", "bonds_broken": "1 In–O and 5 Ga–O", "bonds_made": "1 In–O and 2 Ga–O"}, "saddle": {"its_unstable_mode_moves_most": "O", "moving_O's_metals": "Ga at 1.81 Å (4 O), Ga at 1.98 Å (5 O)", "atoms_within_3.5_Å_of_the_moving_O_xyz": "O 0.00 0.00 0.00; Ga -1.36 0.40 -1.13; Ga 1.37 1.35 0.48; O 2.05 0.67 -1.48; Ga 1.79 -1.14 -1.59; O 0.52 1.76 2.13; In -1.34 0.81 2.34; O 2.57 0.07 1.29; O -2.14 2.04 -0.59; O -0.62 1.13 -2.73; O -3.01 -0.44 -1.25; Ga 1.66 -0.63 2.78; O -2.54 -1.00 1.92; O -0.08 -0.66 3.34", "imaginary_wavenumber_cm⁻¹": 140}, "end": {"metals_about_the_emptied_site": "Ga3Zn"}, "end_over_the_start_eV": {"r²SCAN": -1.32, "HSE06": -1.44, "DD-PBE0": -1.47, "HISS": -1.71, "HSE06, relaxed": -1.44}, "barrier_eV": {"r²SCAN": 0.59, "HSE06": 0.61, "DD-PBE0": 0.62, "HISS": 0.6, "HSE06, relaxed": 0.6}, "barrier's_range_across_methods": {"eV": 0.03, "percent_of_their_mean": 4}, "zero-point_change_eV": -0.01, "rates": {"100 °C": {"prefactor_THz": 7.0, "log10_of_the_rate_per_second": {"r²SCAN": 4.8, "HSE06": 4.7, "DD-PBE0": 4.5, "HISS": 4.8, "HSE06, relaxed": 4.7}, "range_in_decades": 0.4}, "250 °C": {"prefactor_THz": 7.5, "log10_of_the_rate_per_second": {"r²SCAN": 7.2, "HSE06": 7.0, "DD-PBE0": 6.9, "HISS": 7.1, "HSE06, relaxed": 7.1}, "range_in_decades": 0.3}, "400 °C": {"prefactor_THz": 7.7, "log10_of_the_rate_per_second": {"r²SCAN": 8.4, "HSE06": 8.3, "DD-PBE0": 8.3, "HISS": 8.4, "HSE06, relaxed": 8.4}, "range_in_decades": 0.2}}}, {"hop": "the vacancy moves", "saddles_on_the_way": 1, "film's_change": {"furthest_move": "O by 2.80 Å", "move_over_0.5_Å": "8 O, 3 Ga and 2 Zn", "bonds_broken": "1 In–O, 6 Ga–O and 1 Zn–O", "bonds_made": "2 In–O, 3 Ga–O and 2 Zn–O"}, "saddle": {"its_unstable_mode_moves_most": "O", "moving_O's_metals": "Ga at 1.78 Å (3 O), Ga at 1.91 Å (4 O)", "atoms_within_3.5_Å_of_the_moving_O_xyz": "O 0.00 0.00 0.00; Ga -1.38 -0.79 -0.79; Ga 1.08 0.91 -1.28; Ga 0.29 -0.93 2.44; O 2.77 0.45 -0.75; O -2.99 -0.66 -0.07; O -1.22 -1.76 -2.29; O 0.83 0.41 -3.02; O 1.07 2.81 -1.23; O 1.53 0.23 2.96; O 1.95 2.41 1.31; O -0.93 3.22 0.71; O 2.31 -2.19 -1.25; Zn 0.70 -2.55 -2.27", "imaginary_wavenumber_cm⁻¹": 64}, "end": {"metals_about_the_emptied_site": "Ga2"}, "end_over_the_start_eV": {"r²SCAN": 0.02, "HSE06": 0.05, "DD-PBE0": 0.01, "HISS": -0.21, "HSE06, relaxed": 0.05}, "barrier_eV": {"r²SCAN": 0.66, "HSE06": 0.72, "DD-PBE0": 0.7, "HISS": 0.55, "HSE06, relaxed": 0.72}, "barrier's_range_across_methods": {"eV": 0.18, "percent_of_their_mean": 26}, "zero-point_change_eV": 0.02, "rates": {"100 °C": {"prefactor_THz": 9.1, "log10_of_the_rate_per_second": {"r²SCAN": 4.0, "HSE06": 3.3, "DD-PBE0": 3.5, "HISS": 5.6, "HSE06, relaxed": 3.2}, "range_in_decades": 2.4}, "250 °C": {"prefactor_THz": 13.0, "log10_of_the_rate_per_second": {"r²SCAN": 6.7, "HSE06": 6.2, "DD-PBE0": 6.3, "HISS": 7.8, "HSE06, relaxed": 6.1}, "range_in_decades": 1.7}, "400 °C": {"prefactor_THz": 15.0, "log10_of_the_rate_per_second": {"r²SCAN": 8.2, "HSE06": 7.8, "DD-PBE0": 7.9, "HISS": 9.1, "HSE06, relaxed": 7.8}, "range_in_decades": 1.3}}}, {"hop": "the vacancy moves", "saddles_on_the_way": 3, "at_the_highest": "a rearrangement on the way", "film's_change": {"furthest_move": "O by 2.55 Å", "move_over_0.5_Å": "7 O, 1 In, 4 Ga and 4 Zn", "bonds_broken": "4 In–O, 5 Ga–O and 3 Zn–O", "bonds_made": "3 In–O, 4 Ga–O and 4 Zn–O"}, "saddle": {"its_unstable_mode_moves_most": "Ga", "moving_O's_metals": "Ga at 1.86 Å (5 O), Zn at 2.09 Å (5 O), In at 2.14 Å (6 O)", "atoms_within_3.5_Å_of_the_moving_O_xyz": "O 0.00 0.00 0.00; Ga 0.05 -1.84 0.27; Zn 1.54 1.26 -0.65; In -0.98 1.52 1.15; Zn 1.41 0.03 2.16; O -0.06 -1.45 2.23; O 0.73 -2.02 -1.62; O 0.30 2.72 0.03; O 2.67 0.68 0.93; O -1.49 -2.88 0.02; O 0.24 1.37 2.95; In -0.72 -1.28 -2.95; O -2.80 1.73 0.10; O 3.01 -0.06 -1.64", "imaginary_wavenumber_cm⁻¹": 90}, "end": {"metals_about_the_emptied_site": "In2GaZn"}, "end_over_the_start_eV": {"r²SCAN": -0.93, "HSE06": -1.09, "DD-PBE0": -1.15, "HISS": -1.46, "HSE06, relaxed": -1.09}, "barrier_eV": {"r²SCAN": 0.7, "HSE06": 0.73, "DD-PBE0": 0.73, "HISS": 0.63, "HSE06, relaxed": 0.72}, "barrier's_range_across_methods": {"eV": 0.09, "percent_of_their_mean": 13}, "zero-point_change_eV": -0.01, "other_saddles_that_slow_it": [{"over_r²SCAN's_highest_eV": {"r²SCAN": -0.05, "HSE06": -0.02, "DD-PBE0": -0.01, "HISS": -0.02}, "imaginary_wavenumber_cm⁻¹": 78, "zero-point_change_eV": -0.02, "prefactor_THz": {"100 °C": 120.0, "250 °C": 140.0, "400 °C": 150.0}}], "rates": {"100 °C": {"prefactor_THz": 98.0, "log10_of_the_rate_per_second": {"r²SCAN": 4.5, "HSE06": 4.0, "DD-PBE0": 4.0, "HISS": 5.3, "HSE06, relaxed": 4.1}, "range_in_decades": 1.3}, "250 °C": {"prefactor_THz": 120.0, "log10_of_the_rate_per_second": {"r²SCAN": 7.2, "HSE06": 6.9, "DD-PBE0": 6.8, "HISS": 7.8, "HSE06, relaxed": 6.9}, "range_in_decades": 0.9}, "400 °C": {"prefactor_THz": 130.0, "log10_of_the_rate_per_second": {"r²SCAN": 8.7, "HSE06": 8.4, "DD-PBE0": 8.4, "HISS": 9.2, "HSE06, relaxed": 8.5}, "range_in_decades": 0.7}}, "notes": ["Its rates count the other saddle given too, while the barrier and the prefactor beside them are those of r²SCAN's highest alone. A height over it is from single points at both saddles, as the search left them, with spin tested only at a narrow gap. Relaxed HSE06 takes HSE06's."]}]}, {"charge": "0", "start": {"vacant_O_site_in_the_perfect_film": {"its_metals_(and_how_many_O_each_has)": "Ga at 1.85 Å (4 O), Ga at 1.87 Å (4 O), Ga at 1.90 Å (4 O)", "Bader_charge_e": -1.33, "electron's_potential_energy_over_the_mean_at_O_eV": -0.4}, "trapped_electrons": {"of_the_highest_filled_level": "Ga with 3 O has 18% (and gains 0.63 e), Ga with 3 O has 17% (and gains 0.60 e)", "closest_of_those_metals": "Ga–Ga at 2.47 Å, against 3.10 in the perfect film"}}, "search": "13 relaxations at neighbouring places, 16 NEBs and 15 saddles", "ionising": "It can give electrons to the conduction band. In r²SCAN the lowest such way found has its top 1.56 eV over the start. That is only an upper bound, and has no rate, since the band lies well over its true edge at this k-point.", "hops": [{"hop": "the vacancy moves", "saddles_on_the_way": 1, "film's_change": {"furthest_move": "O by 3.22 Å", "move_over_0.5_Å": "1 O", "bonds_broken": "3 In–O, 1 Ga–O and 2 Zn–O", "bonds_made": "1 In–O and 3 Ga–O"}, "saddle": {"its_unstable_mode_moves_most": "O", "moving_O's_metals": "Ga at 1.84 Å (4 O), Zn at 1.98 Å (4 O), Ga at 2.26 Å (4 O), Ga at 2.28 Å (4 O)", "atoms_within_3.5_Å_of_the_moving_O_xyz": "O 0.00 0.00 0.00; Ga -0.60 1.53 0.83; Zn -0.63 -1.45 -1.19; Ga 0.44 -1.53 1.61; Ga 2.20 0.00 0.59; O 2.26 -0.47 -1.21; O 0.24 -2.75 0.10; O -0.09 2.77 -0.51; O -2.41 1.17 1.08; O -1.31 -1.45 2.23; In 1.34 0.45 -2.80; O 2.42 1.94 0.66; O 0.32 2.10 2.41; O -2.60 -1.38 -1.52", "imaginary_wavenumber_cm⁻¹": 166}, "end": {"trapped_electrons": {"of_the_highest_filled_level": "In with 4 O has 24% (and gains 0.76 e), Zn with 3 O has 18% (and gains 0.34 e)", "closest_of_those_metals": "In–Zn at 2.60 Å, against 3.15 in the perfect film"}, "metals_about_the_emptied_site": "In2Zn"}, "end_over_the_start_eV": {"r²SCAN": -1.0, "HSE06": -1.08, "DD-PBE0": -1.07, "HISS": -1.07, "HSE06, relaxed": -1.06}, "barrier_eV": {"r²SCAN": 1.45, "HSE06": 1.65, "DD-PBE0": 1.78, "HISS": 2.09, "HSE06, relaxed": 1.68}, "barrier's_range_across_methods": {"eV": 0.64, "percent_of_their_mean": 37}, "zero-point_change_eV": -0.09, "rates": {"100 °C": {"prefactor_THz": 300.0, "log10_of_the_rate_per_second": {"HSE06": -7.9, "DD-PBE0": -9.6, "HISS": -13.7, "HSE06, relaxed": -8.2}, "range_in_decades": 5.8}, "250 °C": {"prefactor_THz": 210.0, "log10_of_the_rate_per_second": {"HSE06": -1.6, "DD-PBE0": -2.8, "HISS": -5.8, "HSE06, relaxed": -1.8}, "range_in_decades": 4.2}, "400 °C": {"prefactor_THz": 180.0, "log10_of_the_rate_per_second": {"HSE06": 1.9, "DD-PBE0": 0.9, "HISS": -1.3, "HSE06, relaxed": 1.7}, "range_in_decades": 3.2}}, "notes": ["At the saddle, in r²SCAN, the highest filled level lies over the conduction edge or within 0.3 eV of it, so in a larger cell the band may take its electrons."]}]}], "note_on_the_runs": "A run of rough relaxations has up to four, with the time of all and the steps of the longest.", "run_times": ["rough r²SCAN relaxations of a search, in our DFT code, 7 runs (170 atoms): 63 to 470 s each on 8 vCPUs (AMD EPYC).", "rough r²SCAN bands, with their saddles and descents, in our DFT code, 50 runs (170 atoms): 171 to 1,477 s each on 8 vCPUs (AMD EPYC, Intel Xeon).", "r²SCAN saddle search and single point, in our DFT code, 5 runs (170 atoms): 307 to 1,137 s each on 8 vCPUs (AMD EPYC).", "single points in HSE06, DD-PBE0, HISS, with the search for lower states, in our DFT code, 8 runs (170 atoms): 37 to 154 s each on one H200.", "HSE06 saddle search and single point, in our DFT code, 4 runs (170 atoms): 33 to 37 s each on one H200.", "r²SCAN relaxation and single point, in our DFT code, 4 runs (170 atoms): 210 to 323 s each on 8 vCPUs (AMD EPYC).", "HSE06 relaxation and single point, in our DFT code, 4 runs (170 atoms): 19 to 30 s each on one H200.", "the whole cell's rough r²SCAN force constants, by finite differences, in our DFT code, 6 runs (170 atoms): 165 to 196 s each on one H200.", "the whole cell's rough r²SCAN force constants, by finite differences, in our DFT code (170 atoms): 255 s on one H100.", "single points in r²SCAN, HSE06, DD-PBE0, HISS, with the search for lower states, in our DFT code, 2 runs (170 atoms): 41 to 84 s each on one H100."]}